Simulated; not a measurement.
{"series": "The size of F on a site of C in crystals with a gap, at the charge +1", "what_changes": "the host", "about": "These values are gathered from the members' own records, and the series may have further members that aren't given here. A pair of members is compared in the methods that have both. The methods disagree on it if two put it in opposite orders, each by more than any stated margin, and it's otherwise too close to tell if one is within that margin. Signs are counted likewise. A percentage is null where the mean size is within the margin. Agreement between methods doesn't show that they're right.", "quantities": [{"quantity": "the relaxation volume with the Fermi level tied to the conduction band's edge, in Å³", "methods_and_checks": ["Plane-wave PAW DFT, from supercells' stresses, with each method on its own lattice. Against measurements, and as a share of their mean size, HSE06 missed the volumes of 12 dopants in Si, Ge, GaAs and diamond by 20% on average, the pressure shifts of 16 levels in Si, Ge, GaAs and InP by 19%, and the traceless dipoles of 6 defects in Si and diamond by 26%, with every clear sign right. Most of those levels' shifts are largely the band's own. No other host was checked, and so no oxide or nitride."], "members": [{"member": "3C-SiC", "HSE06": 3.8, "DD-r²SCAN": 4.0, "r²SCAN": 4.3}, {"member": "4H-SiC", "HSE06": 4.8, "DD-r²SCAN": 4.9, "r²SCAN": 5.2}, {"member": "diamond", "HSE06": 7.0, "DD-r²SCAN": 7.1, "r²SCAN": 7.2}], "agreement": {"margin": 0.7, "all methods": {"on_each_member's_sign": {"agree": 3, "disagree": 0}, "on_each_pair's_order": {"agree": 3, "disagree": 0}}, "DD-r²SCAN against HSE06": {"on_each_member's_sign": {"agree": 3, "disagree": 0}, "on_each_pair's_order": {"agree": 3, "disagree": 0}, "mean_difference": 0.133, "mean_absolute_difference_as_percent_of_the_mean_size": 2.6, "mean_absolute_difference_in_changes_between_members_as_percent_of_their_mean_size": 3.1}, "r²SCAN against HSE06": {"on_each_member's_sign": {"agree": 3, "disagree": 0}, "on_each_pair's_order": {"agree": 3, "disagree": 0}, "mean_difference": 0.367, "mean_absolute_difference_as_percent_of_the_mean_size": 7.1, "mean_absolute_difference_in_changes_between_members_as_percent_of_their_mean_size": 9.4}}}]}